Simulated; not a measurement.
{"series": "Adsorption of the methylaluminium chlorides on hydroxylated wurtzite ZnO(0001), with 5.6 bridging OH per nm²", "what_changes": "the number of Cl", "about": "These values are gathered from the members' own records, and the series may have further members that aren't given here. A pair of members is compared in the methods that have both. The methods disagree on it if two put it in opposite orders, each by more than any stated margin, and it's otherwise too close to tell if one is within that margin. Signs are counted likewise. A percentage is null where the mean size is within the margin. Agreement between methods doesn't show that they're right.", "quantities": [{"quantity": "adsorption energy, in eV", "methods_and_checks": ["Plane-wave PAW DFT, with one adsorbate in a periodic slab's cell. A learned potential proposed the poses, r²SCAN+rVV10 relaxed the best, and the other functionals took its lowest structure, which they relaxed again on metals and left as it was elsewhere, so another form may be lower in them. Each value is for the lowest structure found in which the adsorbate stays whole, counted from the clean slab and the free adsorbate, and is negative for binding. A member that reacted in every start, or in effect in its lowest structure, is missing. Reactions weren't searched for and no barrier was calculated, so a member with no remark on a lower product may be only metastable too. Members can also differ in their cell, as each one's coverage shows, and unlike surfaces in their slab's thickness and in how fully they're ended."], "members": [{"member": "AlMe3", "note": "0.9 per nm²; Al bonded to the surface's O at 1.86 Å, with 2 Al–C bonds much stretched, with 5 Zn–O bonds of the slab opened; counted from the monomer, though its vapour can be largely dimers; the search also met a lower product of a reaction, at -3.37 eV in r²SCAN+rVV10; its class is unchecked against measurements; its own record has a doubt", "r²SCAN+rVV10": -2.31, "rev-vdW-DF2": -1.93, "RPBE-D3": -2.37, "HSE06-D3": -2.34, "ωB97M-V": -2.26}, {"member": "AlMe2Cl", "note": "0.9 per nm²; Al bonded to the surface's O at 1.77 Å, with 5 Zn–O bonds of the slab opened; counted from the monomer, though its vapour can be largely dimers; the search also met a lower product of a reaction, at -3.97 eV in r²SCAN+rVV10; its class is unchecked against measurements", "r²SCAN+rVV10": -3.19, "rev-vdW-DF2": -2.78, "RPBE-D3": -2.91, "HSE06-D3": -3.32, "ωB97M-V": -3.14}, {"member": "AlCl3", "note": "0.9 per nm²; Al bonded to the surface's O at 1.80 Å, with 1 Al–Cl bond much stretched, with 4 Zn–O bonds of the slab opened; counted from the monomer, though its vapour can be largely dimers; the search also met a lower product of a reaction, at -4.99 eV in r²SCAN+rVV10; its class is unchecked against measurements; its own record has a doubt", "r²SCAN+rVV10": -3.95, "rev-vdW-DF2": -3.51, "RPBE-D3": -3.5, "HSE06-D3": -4.16, "ωB97M-V": -3.96}], "agreement": {"margin": 0.05, "all methods": {"on_each_member's_sign": {"agree": 3, "disagree": 0}, "on_each_pair's_order": {"agree": 3, "disagree": 0}}, "rev-vdW-DF2 against r²SCAN+rVV10": {"on_each_member's_sign": {"agree": 3, "disagree": 0}, "on_each_pair's_order": {"agree": 3, "disagree": 0}, "mean_difference": 0.41, "mean_absolute_difference_as_percent_of_the_mean_size": 13.0, "mean_absolute_difference_in_changes_between_members_as_percent_of_their_mean_size": 3.7}, "RPBE-D3 against r²SCAN+rVV10": {"on_each_member's_sign": {"agree": 3, "disagree": 0}, "on_each_pair's_order": {"agree": 3, "disagree": 0}, "mean_difference": 0.223, "mean_absolute_difference_as_percent_of_the_mean_size": 8.4, "mean_absolute_difference_in_changes_between_members_as_percent_of_their_mean_size": 31.1}, "HSE06-D3 against r²SCAN+rVV10": {"on_each_member's_sign": {"agree": 3, "disagree": 0}, "on_each_pair's_order": {"agree": 3, "disagree": 0}, "mean_difference": -0.123, "mean_absolute_difference_as_percent_of_the_mean_size": 3.9, "mean_absolute_difference_in_changes_between_members_as_percent_of_their_mean_size": 11.0}, "ωB97M-V against r²SCAN+rVV10": {"on_each_member's_sign": {"agree": 3, "disagree": 0}, "on_each_pair's_order": {"agree": 3, "disagree": 0}, "mean_difference": 0.03, "mean_absolute_difference_as_percent_of_the_mean_size": 1.2, "mean_absolute_difference_in_changes_between_members_as_percent_of_their_mean_size": 3.7}}}]}